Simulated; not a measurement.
{"series": "Wet etching by HF₂⁻, with 3 further water molecules: SiF with three bridges to a siloxane cage", "what_changes": "the cage", "about": "These values are gathered from the members' own records, and the series may have further members that aren't given here. A pair of members is compared in the methods that have both. The methods disagree on it if two put it in opposite orders, each by more than any stated margin, and it's otherwise too close to tell if one is within that margin. Signs are counted likewise. A percentage is null where the mean size is within the margin. Agreement between methods doesn't show that they're right.", "quantities": [{"quantity": "the free-energy barrier at 25 °C, in kJ/mol, as the largest rise from the separate reactants, their complex or an intermediate", "methods_and_checks": ["Each cluster is a free molecule, whose name gives the bond that breaks after a dash, or as atoms 1 and 2 of its SMILES, and one step's rate isn't a film's etch rate. The functionals' values are def2-TZVPD single points by PySCF 2.15.1, in SMD water unless another continuum is named, on B3LYP-D4's structures, which a learned potential proposed, and with B3LYP-D4's vibrations. Any CCSD(T) is Psi4 1.11's DLPNO, with MP2's correction to the basis limit and ωB97M-V's solvation. The separate reactants are the cluster alone, and the etchant with its waters, each at 1 mol/L but for water, which is pure. Every method's barrier is along the path whose top is the lowest found by ωB97M-V, though it may start from a minimum beside that path, and every method's highest free energy is on that same path, which needn't be the lowest by the other methods. These calculations missed their check against measurements. ωB97M-V's barriers are 13 kJ/mol (17%) off on average for molecules in water, and order 49 of 53 clearly different pairs rightly, but its differences are about as far off as the measured ones are large. Against films' etch rates it's 27 kJ/mol (30%) off for Si, Ge and their compounds, and 44 (54%) too low for metals' oxides. It orders only 24 of 35 clear pairs of films rightly, and wrongly makes nitride faster than silica in dilute HF, and Ge slower than Si in H₂O₂."], "members": [{"member": "SiF–O at a corner of the cage Si₄O₆, whose other corners bear H", "note": "Associative.", "ωB97M-V": 42.9, "PBE0-D3(BJ)": 44.2, "r²SCAN-D4": 36.6, "LC-ωPBE-D3(BJ)": 48.8, "ωB97M-V in C-PCM": 42.8}, {"member": "SiF–O at a corner of the prism Si₆O₉, on the edge between its two triangles, whose other corners bear H", "note": "Associative.", "ωB97M-V": 45.1, "PBE0-D3(BJ)": 52.1, "r²SCAN-D4": 42.1, "LC-ωPBE-D3(BJ)": 53.9, "ωB97M-V in C-PCM": 45.6}, {"member": "SiF–O at a bridgehead of the cage Si(OSiH₂O)₃SiH", "note": "Associative.", "ωB97M-V": 52.0, "PBE0-D3(BJ)": 60.7, "r²SCAN-D4": 49.9, "LC-ωPBE-D3(BJ)": 61.5, "ωB97M-V in C-PCM": 53.5}, {"member": "SiF–O at a corner of the cube Si₈O₁₂, whose other corners bear H", "note": "Associative.", "ωB97M-V": 51.6, "PBE0-D3(BJ)": 65.1, "r²SCAN-D4": 48.7, "LC-ωPBE-D3(BJ)": 62.3, "ωB97M-V in C-PCM": 53.6}], "agreement": {"margin": 4.0, "all methods": {"on_each_member's_sign": {"agree": 4, "disagree": 0}, "on_each_pair's_order": {"agree": 4, "disagree": 0, "too_close_to_tell": 2}}, "PBE0-D3(BJ) against ωB97M-V": {"on_each_member's_sign": {"agree": 4, "disagree": 0}, "on_each_pair's_order": {"agree": 4, "disagree": 0, "too_close_to_tell": 2}, "mean_difference": 7.62, "mean_absolute_difference_as_percent_of_the_mean_size": 15.9, "mean_absolute_difference_in_changes_between_members_as_percent_of_their_mean_size": 113.3}, "r²SCAN-D4 against ωB97M-V": {"on_each_member's_sign": {"agree": 4, "disagree": 0}, "on_each_pair's_order": {"agree": 4, "disagree": 0, "too_close_to_tell": 2}, "mean_difference": -3.57, "mean_absolute_difference_as_percent_of_the_mean_size": 7.5, "mean_absolute_difference_in_changes_between_members_as_percent_of_their_mean_size": 37.6}, "LC-ωPBE-D3(BJ) against ωB97M-V": {"on_each_member's_sign": {"agree": 4, "disagree": 0}, "on_each_pair's_order": {"agree": 4, "disagree": 0, "too_close_to_tell": 2}, "mean_difference": 8.72, "mean_absolute_difference_as_percent_of_the_mean_size": 18.2, "mean_absolute_difference_in_changes_between_members_as_percent_of_their_mean_size": 44.7}, "ωB97M-V in C-PCM against ωB97M-V": {"on_each_member's_sign": {"agree": 4, "disagree": 0}, "on_each_pair's_order": {"agree": 4, "disagree": 0, "too_close_to_tell": 2}, "mean_difference": 0.975, "mean_absolute_difference_as_percent_of_the_mean_size": 2.1, "mean_absolute_difference_in_changes_between_members_as_percent_of_their_mean_size": 21.6}}}, {"quantity": "the path's highest free energy above the separate reactants at 25 °C, in kJ/mol", "methods_and_checks": ["Each cluster is a free molecule, whose name gives the bond that breaks after a dash, or as atoms 1 and 2 of its SMILES, and one step's rate isn't a film's etch rate. The functionals' values are def2-TZVPD single points by PySCF 2.15.1, in SMD water unless another continuum is named, on B3LYP-D4's structures, which a learned potential proposed, and with B3LYP-D4's vibrations. Any CCSD(T) is Psi4 1.11's DLPNO, with MP2's correction to the basis limit and ωB97M-V's solvation. The separate reactants are the cluster alone, and the etchant with its waters, each at 1 mol/L but for water, which is pure. Every method's barrier is along the path whose top is the lowest found by ωB97M-V, though it may start from a minimum beside that path, and every method's highest free energy is on that same path, which needn't be the lowest by the other methods. These calculations missed their check against measurements. ωB97M-V's barriers are 13 kJ/mol (17%) off on average for molecules in water, and order 49 of 53 clearly different pairs rightly, but its differences are about as far off as the measured ones are large. Against films' etch rates it's 27 kJ/mol (30%) off for Si, Ge and their compounds, and 44 (54%) too low for metals' oxides. It orders only 24 of 35 clear pairs of films rightly, and wrongly makes nitride faster than silica in dilute HF, and Ge slower than Si in H₂O₂."], "members": [{"member": "SiF–O at a corner of the cage Si₄O₆, whose other corners bear H", "ωB97M-V": 42.9, "PBE0-D3(BJ)": 44.2, "r²SCAN-D4": 36.6, "LC-ωPBE-D3(BJ)": 48.8, "ωB97M-V in C-PCM": 42.8}, {"member": "SiF–O at a corner of the prism Si₆O₉, on the edge between its two triangles, whose other corners bear H", "ωB97M-V": 45.1, "PBE0-D3(BJ)": 52.1, "r²SCAN-D4": 42.1, "LC-ωPBE-D3(BJ)": 53.9, "ωB97M-V in C-PCM": 45.6}, {"member": "SiF–O at a bridgehead of the cage Si(OSiH₂O)₃SiH", "ωB97M-V": 52.0, "PBE0-D3(BJ)": 60.7, "r²SCAN-D4": 49.9, "LC-ωPBE-D3(BJ)": 61.5, "ωB97M-V in C-PCM": 53.5}, {"member": "SiF–O at a corner of the cube Si₈O₁₂, whose other corners bear H", "ωB97M-V": 51.6, "PBE0-D3(BJ)": 65.1, "r²SCAN-D4": 48.7, "LC-ωPBE-D3(BJ)": 62.3, "ωB97M-V in C-PCM": 53.6}], "agreement": {"margin": 4.0, "all methods": {"on_each_member's_sign": {"agree": 4, "disagree": 0}, "on_each_pair's_order": {"agree": 4, "disagree": 0, "too_close_to_tell": 2}}, "PBE0-D3(BJ) against ωB97M-V": {"on_each_member's_sign": {"agree": 4, "disagree": 0}, "on_each_pair's_order": {"agree": 4, "disagree": 0, "too_close_to_tell": 2}, "mean_difference": 7.62, "mean_absolute_difference_as_percent_of_the_mean_size": 15.9, "mean_absolute_difference_in_changes_between_members_as_percent_of_their_mean_size": 113.3}, "r²SCAN-D4 against ωB97M-V": {"on_each_member's_sign": {"agree": 4, "disagree": 0}, "on_each_pair's_order": {"agree": 4, "disagree": 0, "too_close_to_tell": 2}, "mean_difference": -3.57, "mean_absolute_difference_as_percent_of_the_mean_size": 7.5, "mean_absolute_difference_in_changes_between_members_as_percent_of_their_mean_size": 37.6}, "LC-ωPBE-D3(BJ) against ωB97M-V": {"on_each_member's_sign": {"agree": 4, "disagree": 0}, "on_each_pair's_order": {"agree": 4, "disagree": 0, "too_close_to_tell": 2}, "mean_difference": 8.72, "mean_absolute_difference_as_percent_of_the_mean_size": 18.2, "mean_absolute_difference_in_changes_between_members_as_percent_of_their_mean_size": 44.7}, "ωB97M-V in C-PCM against ωB97M-V": {"on_each_member's_sign": {"agree": 4, "disagree": 0}, "on_each_pair's_order": {"agree": 4, "disagree": 0, "too_close_to_tell": 2}, "mean_difference": 0.975, "mean_absolute_difference_as_percent_of_the_mean_size": 2.1, "mean_absolute_difference_in_changes_between_members_as_percent_of_their_mean_size": 21.6}}}]}